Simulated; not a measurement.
{"formula": "PoO(SeO3)", "space_group": "Ima2", "property": "band gap", "method": {"name": "HSE06, without phonons or spin–orbit coupling, but for the values that name the coupling", "program": "dft", "known_error": "We have no test against measurement on compounds of Po or At, and in our tests on 56 of Tl, Pb or Bi, HSE06 without spin–orbit coupling missed the measured gap by 0.5 eV on average, and was usually too wide."}, "notes": ["HSE06's band edges were sought on its k-mesh, at points where the ground state's bands lie at or near their edges, and where its own levels pointed to a narrower gap. So a place that symmetry doesn't fix is usually taken from those bands, and is only rough.", "The change that spin–orbit coupling makes to the gap is from HSE06 made self-consistent with it.", "In our tests on 16 gaps under 4 eV, HSE06 with the coupling was 0.2 eV narrower than measured on average, and it can be 1 eV narrower in an ionic crystal.", "Coordinates of k are in the reciprocal axes of the conventional cell.", "The remaining notes are on the crystal's structure and ground state.", "Rough estimates, from structures that learned potentials relaxed, put some other structures of this formula higher, and DFT didn't calculate them.", "Nearly all the compounds of Po from which the hull is built are copies of like elements' compounds, so a missing competing phase is likelier than usual."], "structure": {"cell": {"a": 6.96, "b": 12.846, "c": 4.199}, "sites": [["Po", "4b", 0.25, 0.1346, 0], ["Se", "4b", 0.25, 0.6293, 0.2281], ["O", "4b", 0.25, 0.1985, 0.5466], ["O", "4b", 0.25, 0.5022, 0.1263], ["O", "8c", 0.0682, 0.6347, 0.5061]], "relaxed_in": "r²SCAN", "starting_structure": "a guess, made by putting other elements into another crystal's structure, with its cell estimated from like compounds, by learned potentials and a fit to DFT's volumes"}, "values": {"band_gap_eV": 4.25, "gap_type": "indirect", "valence_top_at": "near k = (0.37, 0.5, 0.5)", "conduction_bottom_at": "near k = (0.5, 0.5, 0.35)", "least_direct_gap_eV": 4.39, "least_direct_gap_at": "near k = (0.47, 0.56, 0.37)", "band_gap_with_spin_orbit_eV": 3.26, "least_direct_gap_with_spin_orbit_eV": 3.42}, "ground_state": {"method": "r²SCAN", "program": "dft", "energy_above_hull_meV_per_atom": 0, "band_gap_eV": 3.51, "band_gap_with_spin_orbit_eV": 2.59, "magnetic_order": "none"}, "notes_on_the_results": {"notes": ["At their nearest, the two edges' k-points lie 0.25 Å⁻¹ apart."]}, "run_times": {"this_property": ["HSE06 single point with band energies, 2 runs (12 atoms): 27 s (32 k-points, bands at 4 k-points) and 29 s (45 k-points, bands at 8 k-points) on 16 vCPUs (Intel Xeon).", "HSE06+SOC single point with band energies (12 atoms, 32 k-points, bands at 4 k-points): 5.4 min on 16 vCPUs (Intel Xeon).", "Together these used 1.7 vCPU-hours."]}}